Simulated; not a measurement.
{"series": "On bare monoclinic HfO₂(-111), a reagent converts the oxide: one Hf atom leaves with CH₃ ligands, and the rest of the reagent stays", "what_changes": "the reagent", "about": "These values are gathered from the members' own records, and the series may have further members that aren't given here. A pair of members is compared in the methods that have both. The methods disagree on it if two put it in opposite orders, each by more than any stated margin, and it's otherwise too close to tell if one is within that margin. Signs are counted likewise. A percentage is null where the mean size is within the margin. Agreement between methods doesn't show that they're right.", "quantities": [{"quantity": "the energy of the conversion, in eV", "methods_and_checks": ["A model of a step in thermal atomic layer etching. Materials and reagents are varied systematically, so this pair needn't be a known or workable etch. Each value is the energy of its equation's right side less the left, so a large positive one is a very unfavourable step. What isn't in square brackets is a gas. Each gas is the one written molecule, though some would condense or form dimers, as those of Al and Ga do strongly. A conversion counts from the free reagent and the bare surface, so it includes the binding of all that stays. The merely adsorbed reagent may lie far lower, so a negative value doesn't show that the oxide is etched. Plane-wave PAW DFT, with no zero-point terms. Learned potentials proposed the structures, r²SCAN+rVV10 converged them, and any other method is a single point on those. RPBE has no dispersion term, so can put a state that dispersion binds, as it does a large adsorbed molecule, far too high. This sort of step hasn't been checked against measurements on surfaces. With two or more ligands on the atom, one search alone can miss a far lower form. "], "members": [{"member": "Al(CH₃)₃", "note": "[surface] + 2 Al(CH₃)₃ → [converted surface, 2 CH₃] + Hf(CH₃)₄. By a learned potential, the surface with 2 Al in place of its Hf atom, and 2 CH₃ adsorbed is metastable by about 0.4 eV.", "r²SCAN+rVV10": -0.45, "HSE06-D3(BJ)": -0.52, "rev-vdW-DF2": -0.05, "RPBE": 0.68, "ωB97M-V": -0.36}, {"member": "B(CH₃)₃", "note": "[surface] + 2 B(CH₃)₃ → [converted surface, 2 CH₃] + Hf(CH₃)₄. In the converted surface, 2 of the surface's own O have changed site. That state's energy includes this, on which the methods can differ much.", "r²SCAN+rVV10": 3.52, "HSE06-D3(BJ)": 3.43, "rev-vdW-DF2": 3.48, "RPBE": 3.49, "ωB97M-V": 3.65}, {"member": "Ga(CH₃)₃", "note": "[surface] + 2 Ga(CH₃)₃ → [converted surface, 2 CH₃] + Hf(CH₃)₄.", "r²SCAN+rVV10": 3.03, "HSE06-D3(BJ)": 3.07, "rev-vdW-DF2": 3.33, "RPBE": 3.99, "ωB97M-V": 3.2}, {"member": "In(CH₃)₃", "note": "[surface] + 2 In(CH₃)₃ → [converted surface, 2 CH₃] + Hf(CH₃)₄.", "r²SCAN+rVV10": 2.42, "HSE06-D3(BJ)": 2.61, "rev-vdW-DF2": 2.93, "RPBE": 3.75, "ωB97M-V": 2.73}, {"member": "Zn(CH₃)₂", "note": "[surface] + 2 Zn(CH₃)₂ → [converted surface] + Hf(CH₃)₄.", "r²SCAN+rVV10": 4.65, "HSE06-D3(BJ)": 4.73, "rev-vdW-DF2": 5.06, "RPBE": 5.39, "ωB97M-V": 5.0}], "agreement": {"margin": 0.03, "all methods but RPBE": {"on_each_member's_sign": {"agree": 5, "disagree": 0}, "on_each_pair's_order": {"agree": 10, "disagree": 0}}, "all methods": {"on_each_member's_sign": {"agree": 4, "disagree": 1}, "on_each_pair's_order": {"agree": 8, "disagree": 2}}, "HSE06-D3(BJ) against r²SCAN+rVV10": {"on_each_member's_sign": {"agree": 5, "disagree": 0}, "on_each_pair's_order": {"agree": 10, "disagree": 0}, "mean_difference": 0.03, "mean_absolute_difference_as_percent_of_the_mean_size": 3.3, "mean_absolute_difference_in_changes_between_members_as_percent_of_their_mean_size": 6.3}, "rev-vdW-DF2 against r²SCAN+rVV10": {"on_each_member's_sign": {"agree": 5, "disagree": 0}, "on_each_pair's_order": {"agree": 10, "disagree": 0}, "mean_difference": 0.316, "mean_absolute_difference_as_percent_of_the_mean_size": 11.8, "mean_absolute_difference_in_changes_between_members_as_percent_of_their_mean_size": 10.7}, "ωB97M-V against r²SCAN+rVV10": {"on_each_member's_sign": {"agree": 5, "disagree": 0}, "on_each_pair's_order": {"agree": 10, "disagree": 0}, "mean_difference": 0.21, "mean_absolute_difference_as_percent_of_the_mean_size": 7.5, "mean_absolute_difference_in_changes_between_members_as_percent_of_their_mean_size": 6.2}, "RPBE against r²SCAN+rVV10": {"on_each_member's_sign": {"agree": 4, "disagree": 1}, "on_each_pair's_order": {"agree": 8, "disagree": 2}, "mean_difference": 0.826, "mean_absolute_difference_as_percent_of_the_mean_size": 29.8, "mean_absolute_difference_in_changes_between_members_as_percent_of_their_mean_size": 27.5}}}]}